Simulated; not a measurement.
{"series": "Single impacts of Ar at 25 eV on Si(100), along the normal, aimed at a point 0.1 Å from the middle of the widest gap between the top atoms", "what_changes": "the surface's ending or coverage, and with it the atoms at the aim", "about": "These values are gathered from the members' own records, and the series may have further members that aren't given here. A pair of members is compared in the methods that have both. The methods disagree on it if two put it in opposite orders, each by more than any stated margin, and it's otherwise too close to tell if one is within that margin. Signs are counted likewise. A percentage is null where the mean size is within the margin. Agreement between methods doesn't show that they're right.", "quantities": [{"quantity": "the share of its energy that the projectile takes away, in %", "methods_and_checks": ["Each value is from one trajectory of a neutral atom into a slab at rest, by Born–Oppenheimer dynamics in VASP in the functional that is named. It hasn't been checked against measurements. The periodic cells are small, which can change what leaves and the damage. Such cells were tested against much larger ones with Ar, on a learned potential. Where either cell lost an atom off its top, both lost as many in about 70%. The counts of broken bonds differed by 28% of their mean. Bonds are judged by distance."], "members": [{"member": "Si(100)-(2×1), with one Br on each dimer atom", "note": "In r²SCAN: The Ar is still trapped at the end, and once relaxed lies 3.3 Å beneath the host's top, 2.84 Å from the nearest Si. Nothing leaves within 574 fs. Once relaxed, atoms of the slab that have moved by over 1 Å: 2 Si (the deepest began 8.0 Å beneath the host's top), of which 1 took a like atom's place. The furthest move is 5.51 Å. Bonds between its remaining atoms that are broken: 6 Si–Si. New ones: 8 Si–Si (2.31 to 2.50 Å). Its own record lists a doubt.", "r²SCAN": 0.0}, {"member": "Si(100)-(2×1), with one Cl on each dimer atom", "note": "In r²SCAN: The Ar hasn't left by the end, when it's 3.1 Å beneath the host's top, with 0.0 eV of kinetic energy. Nothing leaves within 568 fs. The impact reaches the slab's back, so the slab wasn't relaxed. Its own record lists a doubt.", "r²SCAN": 0.0}, {"member": "Si(100)-(2×1), with one F on each dimer atom", "note": "In r²SCAN: The Ar hasn't left by the end, when it's 3.4 Å beneath the host's top, with 0.0 eV of kinetic energy. Nothing leaves within 556 fs. The impact reaches the slab's back, so the slab wasn't relaxed. Its own record lists a doubt.", "r²SCAN": 0.0}, {"member": "Si(100)-(2×1), with one H on each dimer atom", "note": "In r²SCAN: The Ar hasn't left by the end, when it's 3.4 Å beneath the host's top, with 0.0 eV of kinetic energy. Nothing leaves within 551 fs. The impact reaches the slab's back, so the slab wasn't relaxed. Its own record lists a doubt.", "r²SCAN": 0.0}, {"member": "bare Si(100), with buckled dimers (p(2×2))", "note": "In r²SCAN: The Ar is reflected, and keeps 0.78 eV (3.1% of its energy). Nothing else leaves within 700 fs. The impact reaches the slab's back, so the slab wasn't relaxed. Its own record lists a doubt.", "r²SCAN": 3.1}, {"member": "bare Si(100), with buckled dimers (p(2×2)), after adding 10.2 Cl per nm²", "note": "In r²SCAN: The Ar is reflected, and keeps 0.60 eV (2.4% of its energy). Nothing else leaves within 462 fs. Once relaxed, atoms of the slab that have moved by over 1 Å: 1 Si and 1 Cl (the deepest began 5.6 Å beneath the host's top). The furthest move is 7.38 Å. Bonds between its remaining atoms that are broken: 1 Si–Cl and 1 Si–Si. New ones: 2 Si–Cl (2.14 to 2.24 Å).", "r²SCAN": 2.4}, {"member": "bare Si(100), with buckled dimers (p(2×2)), after adding 13.5 F per nm²", "note": "In r²SCAN: The Ar is reflected, and keeps 0.52 eV (2.1% of its energy). Knocked off the top: SiF₂. Once relaxed, atoms of the slab that have moved by over 1 Å: 1 F (it began 0.5 Å beneath the host's top). The furthest move is 2.15 Å. Bonds between its remaining atoms that are broken: none. New ones: 1 Si–F (1.61 Å). Its own record lists a doubt.", "r²SCAN": 2.1}]}, {"quantity": "the projectile's greatest depth beneath the top layer of Si atoms, in Å", "methods_and_checks": ["Each value is from one trajectory of a neutral atom into a slab at rest, by Born–Oppenheimer dynamics in VASP in the functional that is named. It hasn't been checked against measurements. That layer's height is the one above which the slab at rest has about one such atom per 30 Å²."], "members": [{"member": "Si(100)-(2×1), with one Br on each dimer atom", "note": "Its highest Si, which is bonded to 3 Si and 1 Br, lies 0.0 Å above that layer, and its highest atom of any kind 2.1 Å. Its own record lists a doubt.", "r²SCAN": 4.2}, {"member": "Si(100)-(2×1), with one Cl on each dimer atom", "note": "Its highest Si, which is bonded to 3 Si and 1 Cl, lies 0.0 Å above that layer, and its highest atom of any kind 1.9 Å. Its own record lists a doubt.", "r²SCAN": 4.14}, {"member": "Si(100)-(2×1), with one F on each dimer atom", "note": "Its highest Si, which is bonded to 3 Si and 1 F, lies 0.0 Å above that layer, and its highest atom of any kind 1.5 Å. Its own record lists a doubt.", "r²SCAN": 3.62}, {"member": "Si(100)-(2×1), with one H on each dimer atom", "note": "Its highest Si, which is bonded to 3 Si and 1 H, lies 0.0 Å above that layer, and its highest atom of any kind 1.4 Å. Its own record lists a doubt.", "r²SCAN": 3.77}, {"member": "bare Si(100), with buckled dimers (p(2×2))", "note": "Its highest Si, which is bonded to 3 Si, lies 0.0 Å above that layer, and its highest atom of any kind 0.0 Å. Its own record lists a doubt.", "r²SCAN": 2.92}, {"member": "bare Si(100), with buckled dimers (p(2×2)), after adding 10.2 Cl per nm²", "note": "Its highest Si, which is bonded to 1 Si and 3 Cl, lies 2.8 Å above that layer, and its highest atom of any kind 3.8 Å.", "r²SCAN": -2.81}, {"member": "bare Si(100), with buckled dimers (p(2×2)), after adding 13.5 F per nm²", "note": "Its highest Si, which is bonded to 2 Si and 2 F, lies 0.2 Å above that layer, and its highest atom of any kind 1.2 Å. Its own record lists a doubt.", "r²SCAN": 2.58}]}, {"quantity": "the greatest kinetic energy of any of the slab's atoms, in eV", "methods_and_checks": ["Each value is from one trajectory of a neutral atom into a slab at rest, by Born–Oppenheimer dynamics in VASP in the functional that is named. It hasn't been checked against measurements."], "members": [{"member": "Si(100)-(2×1), with one Br on each dimer atom", "note": "Its own record lists a doubt.", "r²SCAN": 11.69}, {"member": "Si(100)-(2×1), with one Cl on each dimer atom", "note": "Its own record lists a doubt.", "r²SCAN": 11.78}, {"member": "Si(100)-(2×1), with one F on each dimer atom", "note": "Its own record lists a doubt.", "r²SCAN": 11.71}, {"member": "Si(100)-(2×1), with one H on each dimer atom", "note": "Its own record lists a doubt.", "r²SCAN": 12.08}, {"member": "bare Si(100), with buckled dimers (p(2×2))", "note": "Its own record lists a doubt.", "r²SCAN": 12.77}, {"member": "bare Si(100), with buckled dimers (p(2×2)), after adding 10.2 Cl per nm²", "r²SCAN": 13.88}, {"member": "bare Si(100), with buckled dimers (p(2×2)), after adding 13.5 F per nm²", "note": "Its own record lists a doubt.", "r²SCAN": 6.65}]}, {"quantity": "the potential energy at the step with the greatest force on the projectile, in eV", "methods_and_checks": ["Single points in VASP on structures from one r²SCAN trajectory for each member, counted from the slab at rest and the projectile far away. All the methods share those structures, and what an impact leaves is partly chance, so their agreement doesn't make a jump between members a trend. No such energy has been checked against a measurement."], "members": [{"member": "Si(100)-(2×1), with one Br on each dimer atom", "note": "Its own record lists a doubt.", "r²SCAN": 13.77, "r²SCAN+rVV10": 13.57, "PBEsol": 12.86, "RPBE": 14.31}, {"member": "Si(100)-(2×1), with one Cl on each dimer atom", "note": "Its own record lists a doubt.", "r²SCAN": 13.81, "r²SCAN+rVV10": 13.62, "PBEsol": 12.91, "RPBE": 14.35}, {"member": "Si(100)-(2×1), with one F on each dimer atom", "note": "Its own record lists a doubt.", "r²SCAN": 13.94, "r²SCAN+rVV10": 13.76, "PBEsol": 13.04, "RPBE": 14.4}, {"member": "Si(100)-(2×1), with one H on each dimer atom", "note": "Its own record lists a doubt.", "r²SCAN": 13.73, "r²SCAN+rVV10": 13.55, "PBEsol": 12.86, "RPBE": 14.25}, {"member": "bare Si(100), with buckled dimers (p(2×2))", "note": "Its own record lists a doubt.", "r²SCAN": 13.47, "r²SCAN+rVV10": 13.29, "PBEsol": 12.56, "RPBE": 13.96}, {"member": "bare Si(100), with buckled dimers (p(2×2)), after adding 10.2 Cl per nm²", "r²SCAN": 13.2, "r²SCAN+rVV10": 13.09, "PBEsol": 12.42, "RPBE": 13.28}, {"member": "bare Si(100), with buckled dimers (p(2×2)), after adding 13.5 F per nm²", "note": "Its own record lists a doubt.", "r²SCAN": 14.5, "r²SCAN+rVV10": 14.3, "PBEsol": 13.22, "RPBE": 14.65}], "agreement": {"margin": 0.2, "all methods": {"on_each_member's_sign": {"agree": 7, "disagree": 0}, "on_each_pair's_order": {"agree": 13, "disagree": 0, "too_close_to_tell": 8}}, "r²SCAN+rVV10 against r²SCAN": {"on_each_member's_sign": {"agree": 7, "disagree": 0}, "on_each_pair's_order": {"agree": 15, "disagree": 0, "too_close_to_tell": 6}, "mean_difference": -0.177, "mean_absolute_difference_as_percent_of_the_mean_size": 1.3, "mean_absolute_difference_in_changes_between_members_as_percent_of_their_mean_size": 6.5}, "PBEsol against r²SCAN": {"on_each_member's_sign": {"agree": 7, "disagree": 0}, "on_each_pair's_order": {"agree": 13, "disagree": 0, "too_close_to_tell": 8}, "mean_difference": -0.936, "mean_absolute_difference_as_percent_of_the_mean_size": 6.8, "mean_absolute_difference_in_changes_between_members_as_percent_of_their_mean_size": 32.3}, "RPBE against r²SCAN": {"on_each_member's_sign": {"agree": 7, "disagree": 0}, "on_each_pair's_order": {"agree": 15, "disagree": 0, "too_close_to_tell": 6}, "mean_difference": 0.397, "mean_absolute_difference_as_percent_of_the_mean_size": 2.9, "mean_absolute_difference_in_changes_between_members_as_percent_of_their_mean_size": 45.1}}}, {"quantity": "the lasting energy of the relaxed slab and of all that left it, in eV", "methods_and_checks": ["Single points in VASP on structures from one r²SCAN trajectory for each member, counted from the slab at rest and the projectile far away. All the methods share those structures, and what an impact leaves is partly chance, so their agreement doesn't make a jump between members a trend. No such energy has been checked against a measurement. The periodic cells are small, which can change what leaves and the damage. Such cells were tested against much larger ones with Ar, on a learned potential. Where either cell lost an atom off its top, both lost as many in about 70%. The counts of broken bonds differed by 28% of their mean. Bonds are judged by distance."], "members": [{"member": "Si(100)-(2×1), with one Br on each dimer atom", "note": "One k-point couples the damage to its periodic images, so each method's value includes +0.80 eV, by which a shifted 2×2 mesh changes r²SCAN's on the same structures. Its own record lists a doubt.", "r²SCAN": 11.31, "r²SCAN+rVV10": 11.11, "PBEsol": 9.89, "RPBE": 11.07}, {"member": "Si(100)-(2×1), with one Cl on each dimer atom", "note": "The impact reaches the slab's back, so the slab wasn't relaxed. Its own record lists a doubt."}, {"member": "Si(100)-(2×1), with one F on each dimer atom", "note": "The impact reaches the slab's back, so the slab wasn't relaxed. Its own record lists a doubt."}, {"member": "Si(100)-(2×1), with one H on each dimer atom", "note": "The impact reaches the slab's back, so the slab wasn't relaxed. Its own record lists a doubt."}, {"member": "bare Si(100), with buckled dimers (p(2×2))", "note": "The impact reaches the slab's back, so the slab wasn't relaxed. Its own record lists a doubt."}, {"member": "bare Si(100), with buckled dimers (p(2×2)), after adding 10.2 Cl per nm²", "note": "One k-point couples the damage to its periodic images, so each method's value includes +0.21 eV, by which a shifted 2×2 mesh changes r²SCAN's on the same structures.", "r²SCAN": 4.57, "r²SCAN+rVV10": 4.46, "PBEsol": 3.79, "RPBE": 4.49}, {"member": "bare Si(100), with buckled dimers (p(2×2)), after adding 13.5 F per nm²", "note": "One k-point couples the damage to its periodic images, so each method's value includes +0.01 eV, by which a shifted 2×2 mesh changes r²SCAN's on the same structures. Its own record lists a doubt.", "r²SCAN": 2.17, "r²SCAN+rVV10": 2.46, "PBEsol": 1.93, "RPBE": 1.16}], "agreement": {"margin": 0.3, "all methods": {"on_each_member's_sign": {"agree": 3, "disagree": 0}, "on_each_pair's_order": {"agree": 3, "disagree": 0}}, "r²SCAN+rVV10 against r²SCAN": {"on_each_member's_sign": {"agree": 3, "disagree": 0}, "on_each_pair's_order": {"agree": 3, "disagree": 0}, "mean_difference": -0.00667, "mean_absolute_difference_as_percent_of_the_mean_size": 3.3, "mean_absolute_difference_in_changes_between_members_as_percent_of_their_mean_size": 5.4}, "PBEsol against r²SCAN": {"on_each_member's_sign": {"agree": 3, "disagree": 0}, "on_each_pair's_order": {"agree": 3, "disagree": 0}, "mean_difference": -0.813, "mean_absolute_difference_as_percent_of_the_mean_size": 13.5, "mean_absolute_difference_in_changes_between_members_as_percent_of_their_mean_size": 12.9}, "RPBE against r²SCAN": {"on_each_member's_sign": {"agree": 3, "disagree": 0}, "on_each_pair's_order": {"agree": 3, "disagree": 0}, "mean_difference": -0.443, "mean_absolute_difference_as_percent_of_the_mean_size": 7.4, "mean_absolute_difference_in_changes_between_members_as_percent_of_their_mean_size": 10.2}}}]}